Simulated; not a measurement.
{"series": "Adsorption of light diatomic gases on AlN(0001), with NH₂ on three in four of the top Al atoms and NH₃ on the rest", "what_changes": "the molecule", "about": "These values are gathered from the members' own records, and the series may have further members that aren't given here. A pair of members is compared in the methods that have both. The methods disagree on it if two put it in opposite orders, each by more than any stated margin, and it's otherwise too close to tell if one is within that margin. Signs are counted likewise. A percentage is null where the mean size is within the margin. Agreement between methods doesn't show that they're right.", "quantities": [{"quantity": "adsorption energy, in eV", "methods_and_checks": ["Plane-wave PAW DFT, with one adsorbate in a periodic slab's cell. A learned potential proposed the poses, r²SCAN+rVV10 relaxed the best, and the other functionals took its lowest structure, which they relaxed again on metals and left as it was elsewhere, so another form may be lower in them. Each value is for the lowest structure found in which the adsorbate stays whole, counted from the clean slab and the free adsorbate, and is negative for binding. A member that reacted in every start, or in effect in its lowest structure, is missing. Reactions weren't searched for and no barrier was calculated, so a member with no remark on a lower product may be only metastable too. Members can also differ in their cell, as each one's coverage shows, and unlike surfaces in their slab's thickness and in how fully they're ended."], "members": [{"member": "H2", "note": "1.0 per nm²; no bond to the surface; its class is unchecked against measurements", "r²SCAN+rVV10": -0.06, "rev-vdW-DF2": -0.05, "RPBE-D3": -0.08, "HSE06-D3": -0.07, "ωB97M-V": -0.06}, {"member": "N2", "note": "1.0 per nm²; no bond to the surface; its class is unchecked against measurements", "r²SCAN+rVV10": -0.11, "rev-vdW-DF2": -0.09, "RPBE-D3": -0.11, "HSE06-D3": -0.11, "ωB97M-V": -0.11}, {"member": "CO", "note": "1.0 per nm²; no bond to the surface; its class is unchecked against measurements", "r²SCAN+rVV10": -0.14, "rev-vdW-DF2": -0.12, "RPBE-D3": -0.15, "HSE06-D3": -0.15, "ωB97M-V": -0.14}, {"member": "NO", "note": "1.0 per nm²; hydrogen-bonded; its class is unchecked against measurements", "r²SCAN+rVV10": -0.24, "rev-vdW-DF2": -0.23, "RPBE-D3": -0.23, "HSE06-D3": -0.14, "ωB97M-V": -0.11}], "agreement": {"margin": 0.05, "all methods": {"on_each_member's_sign": {"agree": 3, "disagree": 0, "too_close_to_tell": 1}, "on_each_pair's_order": {"agree": 1, "disagree": 0, "too_close_to_tell": 5}}, "rev-vdW-DF2 against r²SCAN+rVV10": {"on_each_member's_sign": {"agree": 3, "disagree": 0, "too_close_to_tell": 1}, "on_each_pair's_order": {"agree": 4, "disagree": 0, "too_close_to_tell": 2}, "mean_difference": 0.015, "mean_absolute_difference_as_percent_of_the_mean_size": 10.9, "mean_absolute_difference_in_changes_between_members_as_percent_of_their_mean_size": 7.0}, "RPBE-D3 against r²SCAN+rVV10": {"on_each_member's_sign": {"agree": 4, "disagree": 0}, "on_each_pair's_order": {"agree": 4, "disagree": 0, "too_close_to_tell": 2}, "mean_difference": -0.005, "mean_absolute_difference_as_percent_of_the_mean_size": 7.3, "mean_absolute_difference_in_changes_between_members_as_percent_of_their_mean_size": 17.5}, "HSE06-D3 against r²SCAN+rVV10": {"on_each_member's_sign": {"agree": 4, "disagree": 0}, "on_each_pair's_order": {"agree": 2, "disagree": 0, "too_close_to_tell": 4}, "mean_difference": 0.02, "mean_absolute_difference_as_percent_of_the_mean_size": 21.8, "mean_absolute_difference_in_changes_between_members_as_percent_of_their_mean_size": 59.6}, "ωB97M-V against r²SCAN+rVV10": {"on_each_member's_sign": {"agree": 4, "disagree": 0}, "on_each_pair's_order": {"agree": 1, "disagree": 0, "too_close_to_tell": 5}, "mean_difference": 0.0325, "mean_absolute_difference_as_percent_of_the_mean_size": 23.6, "mean_absolute_difference_in_changes_between_members_as_percent_of_their_mean_size": 68.4}}}]}